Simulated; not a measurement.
{"formula": "CsGdBeF6", "space_group": "P2_1/m", "property": "orbital make-up of the electronic states", "method": {"name": "r²SCAN, with Löwdin's projections of the states", "program": "our DFT code", "known_error": "In our tests on 61 crystals, our DFT code and VASP agreed within 0.05 eV on a centre and 1 point on a share nine times in ten, but another choice of orbitals often changes a share by 10 to 60% of itself, and typically moves a centre by 0.1 eV, or by 0.3 for an early metal's d and 0.7 for a metal's p."}, "notes": ["Our DFT code projects the states on free atoms' orbitals, made orthogonal by Löwdin's method, and our own script averages over energy, so counts and shares are approximate.", "A shell's centre is the mean energy of the middle 80% of its filled states, over all its element's atoms, and its marks are the means around their 10% and 90% points. Its count includes its share of the bonds, so a formally empty shell has one too.", "What a shell has below the lowest energy that is counted, as in the 2s bands of N, O and F, is left out, so its count can be short.", "r²SCAN puts Gd's filled 4f states about 3 eV too high, and its empty ones too low.", "Energies are from the valence-band top, and states are counted down to −12 eV, or −17 for Cs 5p. A shell may have gaps between its marks, so its centre is a mean and needn't be a level. Weight in a distant band can pull a mark far out, and the centre too.", "The shares of the highest filled and the lowest empty state are means over any states that are degenerate with them. Those within 0.3 eV can differ, since a flatter band nearby can outweigh that state.", "The rest of the states lies in shells that aren't named, such as most elements' outer s, or in no orbital, as between the atoms. Most metals' empty p shells aren't projected on, so their neighbours' counts and shares take in part of that weight.", "The empty d shell of Cs isn't projected on, so the other atoms' shares take in part of that weight.", "The d shell of Gd is wide enough to take in part of the neighbours' states, so its weight in the filled states can be too high.", "These states are calculated without spin–orbit coupling, which would split Cs 5p and Gd 4f.", "The remaining notes are on the crystal's structure and ground state.", "The gap of a halide in r²SCAN is typically 25 to 35% too narrow, by our tests.", "r²SCAN can choose the wrong magnetic order, or give one to a crystal that really has none."], "caution": "The crystal's structure or ground state is in some doubt; see the notes after the results.", "values": {"filled_shells": {"Cs 5p": {"electrons_per_atom": 5.9, "centre_eV": -4.06, "lower_mark_eV": -4.4, "upper_mark_eV": -2.1}, "Gd 5d": {"electrons_per_atom": 0.9, "centre_eV": -2.28, "lower_mark_eV": -3.8, "upper_mark_eV": -1.0}, "Gd 4f": {"electrons_per_atom": 7.0, "centre_eV": -0.6, "lower_mark_eV": -1.4, "upper_mark_eV": -0.2}, "F 2p": {"electrons_per_atom": 5.6, "centre_eV": -1.48, "lower_mark_eV": -3.4, "upper_mark_eV": -0.3}}, "shares_within_0.3_eV_of_the_valence_band_top_percent": {"F 2p": 62, "Gd 4f": 36, "the rest": 2}, "shares_within_0.3_eV_of_the_conduction_band_bottom_percent": {"Gd 4f": 99, "F 2p": 1}, "shares_of_the_highest_filled_state_percent": {"F 2p": 64, "Gd 4f": 33, "the rest": 3}, "shares_of_the_lowest_empty_state_percent": {"Gd 4f": 99}, "other_spins_edge_below_the_valence_band_top_eV": 0.2, "other_spins_edge_above_the_conduction_band_bottom_eV": 1.55, "top_and_bottom_have_opposite_spins": true}, "structure": {"cell": {"a": 6.617, "b": 5.979, "c": 7.582, "beta": 114.88}, "sites": [["Cs", "2e", 0.1048, 0.25, 0.2297], ["Gd", "2e", 0.4031, 0.25, 0.8222], ["Be", "2e", 0.7656, 0.25, 0.5294], ["F", "2e", 0.0096, 0.25, 0.689], ["F", "2e", 0.6106, 0.25, 0.6356], ["F", "4f", 0.275, 0.5409, 0.6017], ["F", "4f", 0.3158, 0.5007, 0.0119]], "relaxed_in": "r²SCAN", "starting_structure": "a guess, made by putting other elements into another crystal's structure, and relaxing or resizing it with learned potentials"}, "ground_state": {"method": "r²SCAN", "program": "our DFT code", "energy_above_hull_meV_per_atom": 0, "magnetic_order": "ferromagnetic", "kind_of_order_is_decided_in_this_method": false}, "notes_on_the_results": {"notes": ["The highest energy at which Cs 5p holds most of the states is −4.00 eV, with no empty range between that and the next filled states.", "The remaining notes are on the crystal's structure and ground state.", "The magnetic order is undecided, since the lowest states are too close to rank with confidence."]}, "run_times": {"this_property": ["Our DFT code, r²SCAN single point with density of states (18 atoms, 80 k-points, 720-point k-mesh for the density of states, spin-polarised): 2.3 min on 16 vCPUs (Intel Xeon)."]}}